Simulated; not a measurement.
{"reaction": "VOCl3 + BH3 → VH(BH2O)Cl3", "what": "Addition in the gas: the B–H bond of BH3 adds across V=O, with H going to V.", "about": "One reaction of two uncharged molecules in the gas. The first is a precursor for atomic layer or chemical vapour deposition, a fragment of one or the product of its earlier exchanges, and the other a co-reactant, etchant, by-product or radical that it may meet. Such reactions run where doses overlap, and are only analogues of those on a surface. The reaction was listed by rule, so the same pair may react faster in another way, and its molecules may never have been made. Each is taken as a monomer, though some, such as BH3 and many of Al's, dimerise. Formulas show which atoms are joined, and no multiple bonds.", "method": {"program": "PySCF 2.15.1, in Gaussian basis sets with density fitting. Elements beyond Kr have scalar-relativistic core potentials, and lighter ones no relativity.", "search": "The learned potential OrbMol-v2 searched each molecule's shapes, conformers and spins. It sought the path from random guesses with the bonds half made, and by drawing the free molecules together, and followed each saddle down on both sides. Isomers of one complex are taken to interconvert freely.", "structures": "The lowest few forms of each molecule and the lowest path's saddles were relaxed in ωB97X-D3(BJ), in def2-TZVP with def2-SVP on C and H. So were that path's intermediates, and the reactants' complex and the deepest one where the potential binds them by over 34 kJ/mol, in one whole spin. That functional also gave the harmonic vibrations (by finite differences), the dipoles, the Mayer bond orders and the Hirshfeld charges, whose free atoms are spherical, spin-restricted Hartree–Fock ones.", "energies": "Single points on those structures in def2-TZVPD, with no counterpoise correction. ωB97M-V is the main method, and each molecule has the spin that is lowest in it. Open shells are unrestricted, and so is a singlet saddle, pair's complex or molecule with a partly filled d shell, where ωB97X-D3(BJ) finds that lower. Those states were tested for stability only in that functional, from which the others start. The d⁰ molecules of Cr, Ru and Os were tested too, unless a doubt says otherwise, but are taken as open shells only where all four functionals prefer that by 8 kJ/mol or more, since exact exchange favours it. Other singlet molecules are restricted and untested. r²SCAN has no exact exchange, and usually puts barriers too low. Spin–orbit coupling is left out, but for the levels of free O, OH and halogen atoms, which are from separate first-order PBE0 runs in our DFT code.", "CCSD(T)": "On restricted Hartree–Fock orbitals with a frozen core, in def2-TZVPP, plus MP2's change on going to def2-QZVPP. It isn't extrapolated to a complete basis. Transition metals' outer s and p shells, and the d shells of Ga to Br and In to I, are correlated in these valence bases with no counterpoise correction, which overbinds their saddles and complexes (by up to 26 kJ/mol, or 39%, in a few tests in MP2).", "thermal_terms": "Ideal gases at 1 bar, of rigid rotors with unscaled harmonic vibrations, each in one conformer. The entropy of modes under about 100 cm⁻¹ is damped by Grimme's formula. All the methods share these terms.", "rates": "Transition-state theory from the free reactants over each saddle, with Eckart's tunnelling. That is in series with their meeting, as hard spheres 5 Å across, and with the products' parting, by detailed balance with such a meeting (or for a single product, with its falling apart at kT/h). They're forward rates, in the limit of high pressure, with any complex in a steady state. An error of 10 kJ/mol changes one eightfold at 300 °C. The shared entropies' error can be tenfold too, and isn't in the spread."}, "known_errors": ["Against measurements on small molecules, ωB97M-V missed three of our five marks. Its reaction enthalpies are off by 7 kJ/mol on average (8%) in 27 cases with no transition metal, which passed, and by 20 (24%) in 14 with one, which missed. Its 16 rates of abstraction are off threefold on average, which passed. Its 12 other rates are off twentyfold, and their changes between like cases by 106%, which missed. The worst are its only two of transition metals: Ti(NMe2)4 with NH3 is ten million times too slow, for no known reason, and Fe(CO)4 with H2, which changes spin, 20,000 times too fast. Its 20 activation energies are off by 7 kJ/mol (42%), which missed. In that order CCSD(T), which lacks that Ti case, is off by 6%, 16%, elevenfold, eightfold and 21%. Four more cases have no calculated rate. Nearly all the rates are of silanes and germanes, and none is of Mo, W, Ru, Rh or Ir, nor of an exchange between centres, a silylation, an addition to an oxo or a transfer of O.", "In 47 random cases with a rate, most of them small, a separate search from other random starts gave one over ten times higher in 1 (2%), by 300,000 times, and over ten times lower in 2.", "DFT refines only the potential's lowest saddle for a stage, unless that fails. "], "molecules": {"VOCl3": {"spin": "singlet", "charges_e": ["V +0.45"], "dipole_D": 0.34, "symmetry_number": 3}, "BH3": {"spin": "singlet", "reacting_bonds": ["B–H 1.20 Å, order 0.98"], "charges_e": ["B +0.18"], "dipole_D": 0.0, "symmetry_number": 6}, "VH(BH2O)Cl3": {"spin": "singlet", "reacting_bonds": ["V–H 1.54 Å, order 0.87", "B–O 1.36 Å, order 1.10"], "charges_e": ["V +0.41", "B +0.25"], "dipole_D": 1.35, "symmetry_number": 1}}, "the_parted_bond_in_the_product": "B–H 3.84 Å, order 0.00", "reaction_enthalpy_at_298_K_kJ_mol": {"ωB97M-V": -33.1, "PW6B95-D3(BJ)": -35.8, "PBE0-D3(BJ)": -35.3, "r²SCAN-D4": -23.3, "CCSD(T)": -14.3, "range": "21.5 kJ/mol, 76% of their mean size", "signs": "agree"}, "of_which_zero_point_kJ_mol": 8.5, "reaction_entropy_at_298_K_J_mol_K": -121.0, "ωB97M-V_reaction_free_energy_at_1_bar_kJ_mol": {"100 °C": 12.6, "200 °C": 25.4, "300 °C": 38.1, "400 °C": 50.7}, "paths": [{"whole_spin": "singlet", "tries": 192, "path": "The lowest found. A lower one may exist.", "stages": [{"no_saddle_in_DFT": "The potential has one between the reactants' complex and an intermediate with both the old and the new bonds. DFT converged one from it, but its descents didn't reach those minima.", "electronic_energy_of_the_potentials_saddle_over_the_free_reactants_kJ_mol": {"ωB97M-V": -14.5, "PW6B95-D3(BJ)": -26.9, "PBE0-D3(BJ)": -28.8, "r²SCAN-D4": -37.0, "range": "22.5 kJ/mol, 84% of their mean size", "signs": "agree"}}, {"saddle_between": "an intermediate with both the old and the new bonds and the product, by descents in DFT", "imaginary_mode_cm-1": "124i", "enthalpy_over_the_free_reactants_at_298_K_kJ_mol": {"ωB97M-V": -5.6, "PW6B95-D3(BJ)": -11.3, "PBE0-D3(BJ)": -12.4, "r²SCAN-D4": -8.6, "CCSD(T)": 5.0, "range": "17.4 kJ/mol, 203% of their mean size", "signs": "differ"}, "of_which_zero_point_kJ_mol": 8.0, "entropy_at_298_K_J_mol_K": -140.9, "parting": ["B–H 2.22 Å, order 0.06"], "forming": ["V–H 1.56 Å, order 0.85", "B–O 1.38 Å, order 1.06"], "charge_on_the_first_reactants_atoms_e": -0.14, "structure_Å": "V 0.00 0.00 0.00; Cl 0.04 0.70 2.07; Cl 1.65 1.14 -0.69; Cl -1.96 0.67 -0.47; O 0.11 -1.35 -1.11; B 0.30 -2.65 -0.68; H 0.21 -1.19 0.99; H -0.67 -3.32 -0.45; H 1.42 -3.05 -0.58"}], "lowest_complexes_found": [{"what": "the reactants' complex", "enthalpy_over_the_free_reactants_at_298_K_kJ_mol": {"ωB97M-V": -56.9, "PW6B95-D3(BJ)": -66.9, "PBE0-D3(BJ)": -74.3, "r²SCAN-D4": -66.1, "range": "17.4 kJ/mol, 26% of their mean size", "signs": "agree"}, "entropy_at_298_K_J_mol_K": -147.6, "parting": ["B–H 1.29 Å, order 0.59"], "forming": ["V–H 1.79 Å, order 0.36", "B–O 3.08 Å, order 0.00"], "other_bonds_between_the_two": ["V–B 2.19 Å, order 0.49", "V–H 1.79 Å, order 0.36", "Cl–B 1.80 Å, order 1.12"], "charge_on_the_first_reactants_atoms_e": 0.01}, {"what": "an intermediate with both the old and the new bonds", "enthalpy_over_the_free_reactants_at_298_K_kJ_mol": {"ωB97M-V": -22.3, "PW6B95-D3(BJ)": -44.2, "PBE0-D3(BJ)": -47.3, "r²SCAN-D4": -52.7, "range": "30.4 kJ/mol, 73% of their mean size", "signs": "agree"}, "entropy_at_298_K_J_mol_K": -148.2, "parting": ["B–H 1.29 Å, order 0.56"], "forming": ["V–H 1.87 Å, order 0.38", "B–O 1.55 Å, order 0.65"], "other_bonds_between_the_two": ["V–B 2.33 Å, order 0.28"], "charge_on_the_first_reactants_atoms_e": 0.12}]}], "rates": {"°C": [100, 200, 300, 400], "log10_rate_constant_cm3_per_molecule_and_s": {"ωB97M-V": [-13.0, -13.1, -13.1, -13.1], "PW6B95-D3(BJ)": [-12.2, -12.4, -12.5, -12.6], "PBE0-D3(BJ)": [-12.1, -12.3, -12.5, -12.5], "r²SCAN-D4": [-12.6, -12.8, -12.8, -12.8], "CCSD(T)": [-14.5, -14.2, -14.0, -13.9], "range": [2.4, 1.9, 1.5, 1.4]}, "ωB97M-V_log10_chance_per_collision": [-3.8, -3.9, -4.0, -4.0], "ωB97M-V_limited_at_300_°C_by": "a saddle", "ωB97M-V_tunnelling_factor_at_the_highest_saddle": [1.0, 1.0, 1.0, 1.0]}, "doubts": ["A single product has to lose its energy in collisions, so at a reactor's low pressure the rate can be far lower, or the product may fall apart in another way.", "Some of these results are doubtful; see the notes after them."], "notes_on_the_results": {"doubts": ["A stage of the singlet path has no saddle in DFT, and its rate takes that stage to be no bottleneck.", "Its highest saddle lies below the free reactants in electronic energy, where transition-state theory overstates the rate. No barrier was sought on the way into the complex before it."]}, "run_times": ["search over shapes, conformers and spins, with the learned potential OrbMol-v2, 3 runs (4 to 9 atoms): 12 to 45 s each on 4 vCPUs (AMD EPYC, Intel Xeon).", "ωB97X-D3(BJ) relaxations and vibrations, and single points in four functionals, in PySCF, 2 runs (5 to 9 atoms): 162 to 1,186 s each on 8 vCPUs (AMD EPYC, Intel Xeon).", "ωB97X-D3(BJ) relaxations and vibrations, and single points in four functionals, in PySCF (4 atoms): 14 s on 4 vCPUs (AMD EPYC).", "search for a reaction's path, with the learned potential OrbMol-v2, 2 runs (9 atoms): 134 to 249 s each on 16 vCPUs (AMD EPYC, Intel Xeon).", "ωB97X-D3(BJ) saddle search and vibrations, and single points in four functionals, in PySCF, 2 runs (9 atoms): 867 to 1,946 s each on 8 vCPUs (AMD EPYC).", "ωB97X-D3(BJ) relaxation of a complex, its vibrations, and single points in four functionals, in PySCF, 2 runs (9 atoms): 430 to 432 s each on 8 vCPUs (AMD EPYC).", "CCSD(T) in a triple-zeta basis, and MP2 in that and a quadruple-zeta one, in PySCF, 2 runs (9 atoms): 799 to 978 s each on 16 vCPUs (AMD EPYC).", "CCSD(T) in a triple-zeta basis, and MP2 in that and a quadruple-zeta one, in PySCF (5 atoms): 396 s on 8 vCPUs (AMD EPYC).", "CCSD(T) in a triple-zeta basis, and MP2 in that and a quadruple-zeta one, in PySCF (4 atoms): 5 s on 4 vCPUs (AMD EPYC)."]}